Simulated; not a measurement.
{"property": "ideal tensile strength", "host": "PtAl2", "host_structure": "fluorite-type", "load": "tension along [1 0 0]", "hydrostatic_pressure_GPa": 8, "series": ["The ideal strength of fluorite-type PtAl2 in tension along [1 0 0], by pressure"], "definition": "The crystal is stretched along [1 0 0], which is z, with its atoms and the other five stresses relaxed. The x axis is along [0 1 0]. The pressure, which is negative in tension, is applied first and kept. Strains are from that state, and stresses are beyond it. The ideal strength is the first peak of the true stress against the engineering strain, along a path that keeps the cell's periodicity and the symmetry that the load leaves. It is an upper bound for a crystal with no defects, and real ones usually fail far below it.", "method": "r²SCAN, PBEsol and RPBE each relaxed the crystal and followed its own path, in VASP 6.6.1 (a patched build), in a cell of 3 atoms with 2,744 k-points and Methfessel–Paxton smearing of 0.2 eV. All values are from plane waves to 600 eV and the PAW datasets Pt_sv_GW and Al. Stresses were corrected for the basis's Pulay stress. An optimiser of ours relaxed whatever the load's symmetry leaves free, until what was left should change the stress by about 1% or 0.02 GPa, though a point, even the peak, can be some 6% high where the crystal is about to give way. The highest point was then nudged, within that symmetry, and relaxed again more tightly. A fall of under 2% or 0.12 GPa isn't counted as a peak. The peak is the highest calculated point, so its strain can be off by half a step, and its stress can be about 2% low. The runs had no spin, and at the highest stress a start from parallel moments found no lower state. r²SCAN's path was tested near its highest stress, and further back if it was unstable there. The test took the phonons by finite displacements (Phonopy), at the 8 wavevectors of a supercell of 24 atoms with 216 k-points, and long waves in every direction from the elastic constants under that stress. It misses instabilities at other wavevectors, and any that has healed by that strain. Wavevectors are in the conventional cell's reciprocal vectors. A long wave's stiffness isn't given where a phonon at Γ is imaginary. There is no spin–orbit coupling, zero-point motion or temperature.", "known_errors": "Values of this sort haven't been checked against measurements. In a sample of cases, a finer k-mesh with less smearing moved most peaks by under 1%, but several metals' by up to 7%. Where a curve pauses, the mesh can also decide whether that pause counts as the first peak, and so change the value severalfold. Single points in a second code, our DFT code, on the same structures gave most peak stresses within 2%, and all over 1 GPa within 6%. A metal's first slope is less certain than its peak. ", "peak_stress_GPa": {"r2SCAN": 47.0, "PBEsol": 46.0, "RPBE": 40.5}, "agreement": "The methods span 6.5 GPa, or 15% of their mean size.", "strain_at_the_peak_percent": {"r2SCAN": 57.5, "PBEsol": 55.0, "RPBE": 55.0}, "how_the_path_ends": {"r2SCAN, PBEsol and RPBE": "The stress passes through a smooth peak."}, "earlier_instability": "In r²SCAN the path becomes unstable at about 7.6% strain and 6.74 GPa, which is 14% of its highest stress, by a long elastic wave that runs along about (1, 0, 0) in x, y and z and moves the atoms along (0, 1, 0). Beyond that the crystal would leave this path. It may fail there, or turn into a less symmetric form that carries more, which wasn't followed.", "unstrained_crystal": {"space_group": "Fm-3m (225)", "conventional_cell_to_which_the_indices_refer": {"r2SCAN": {"a_ang": 5.801}, "PBEsol": {"a_ang": 5.796}, "RPBE": {"a_ang": 5.865}}, "structure_r2SCAN": {"cell_ang": [[2.9, 2.9, 0.0], [0.0, 2.9, 2.9], [2.9, 0.0, 2.9]], "atoms_ang": ["Pt 0.000 0.000 0.000", "Al 1.450 1.450 1.450", "Al 4.351 4.351 4.351"]}}, "path_r2SCAN": {"columns": ["strain_percent", "stress_GPa", "enthalpy_meV_per_atom", "volume_change_percent", "strain_along_x_percent", "strain_along_y_percent", "the_Al–Al_bond_that_stretches_most_ang"], "rows": ["0.0 | 0.0 | 0.0 | 0.0 | 0.0 | 0.0 | 2.9", "1.0 | 1.04 | 0.5 | 0.2 | -0.4 | -0.4 | 2.929", "2.5 | 2.46 | 3.2 | 0.5 | -1.0 | -1.0 | 2.973", "5.0 | 4.66 | 11.9 | 0.9 | -2.0 | -2.0 | 3.045", "7.5 | 6.69 | 25.7 | 1.3 | -2.9 | -2.9 | 3.118", "10.0 | 8.52 | 43.6 | 1.6 | -3.9 | -3.9 | 3.19", "12.5 | 10.2 | 65.2 | 1.8 | -4.9 | -4.9 | 3.263", "15.0 | 12.4 | 90.8 | 2.1 | -5.8 | -5.8 | 3.335", "17.5 | 14.6 | 120.8 | 2.5 | -6.6 | -6.6 | 3.408", "20.0 | 17.1 | 155.3 | 2.8 | -7.4 | -7.4 | 3.48", "22.5 | 20.0 | 195.3 | 3.3 | -8.1 | -8.1 | 3.553", "25.0 | 23.1 | 241.1 | 4.0 | -8.8 | -8.8 | 3.625", "27.5 | 25.8 | 292.2 | 4.6 | -9.4 | -9.4 | 3.698", "30.0 | 28.7 | 348.5 | 5.3 | -10.0 | -10.0 | 3.771", "32.5 | 31.9 | 410.4 | 6.1 | -10.5 | -10.5 | 3.843", "35.0 | 34.8 | 477.9 | 7.2 | -10.9 | -10.9 | 3.916", "37.5 | 37.3 | 550.1 | 8.0 | -11.4 | -11.4 | 3.988", "40.0 | 39.6 | 626.5 | 9.0 | -11.8 | -11.8 | 4.061", "42.5 | 41.5 | 706.2 | 9.9 | -12.2 | -12.2 | 4.133", "45.0 | 43.1 | 788.7 | 10.9 | -12.6 | -12.6 | 4.206", "47.5 | 44.4 | 873.4 | 11.9 | -12.9 | -12.9 | 4.278", "50.0 | 45.6 | 959.7 | 12.9 | -13.3 | -13.3 | 4.351", "52.5 | 46.4 | 1047.3 | 14.0 | -13.6 | -13.6 | 4.423", "55.0 | 46.9 | 1135.5 | 15.0 | -13.9 | -13.9 | 4.496", "57.5 | 47.0 | 1223.6 | 15.9 | -14.2 | -14.2 | 4.568", "60.0 | 46.7 | 1310.9 | 16.8 | -14.5 | -14.5 | 4.641", "62.5 | 46.1 | 1396.6 | 17.7 | -14.9 | -14.9 | 4.713", "65.0 | 45.0 | 1480.0 | 18.5 | -15.3 | -15.3 | 4.786"]}, "tests_of_stability_r2SCAN": {"columns": ["strain_percent", "lowest_phonon", "stiffness_of_the_softest_long_wave_GPa"], "rows": ["7.5 | 1.31 THz at q = (0.5, 0.5, -0.5) | 0.7", "10.0 | 0.13 THz at q = (0.5, 0.5, -0.5) | -21.2", "12.5 | 1.45i THz at q = (0.5, 0.5, -0.5) | -35.7", "20.0 | 2.48i THz at q = (0.5, 0.5, -0.5) | -55.5", "32.5 | 2.60i THz at q = (0, 1, 0) | -101.4", "50.0 | 6.09i THz at q = (1, 0, 0) | –"]}, "path_PBEsol_strain_percent_and_stress_GPa": "0.0 -0.01; 1.0 0.97; 2.5 2.31; 5.0 4.39; 7.5 6.3; 10.0 7.94; 12.5 9.56; 15.0 11.6; 17.5 13.6; 20.0 16.2; 22.5 19.0; 25.0 22.1; 27.5 24.8; 30.0 27.7; 32.5 30.9; 35.0 33.8; 37.5 36.4; 40.0 38.7; 42.5 40.6; 45.0 42.3; 47.5 43.6; 50.0 44.7; 52.5 45.6; 55.0 46.0; 57.5 45.9; 60.0 45.6; 62.5 44.6", "path_RPBE_strain_percent_and_stress_GPa": "0.0 0.01; 1.0 0.87; 2.5 2.06; 5.0 3.89; 7.5 5.6; 10.0 7.16; 12.5 8.62; 15.0 10.5; 17.5 12.3; 20.0 14.6; 22.5 17.0; 25.0 19.8; 27.5 22.2; 30.0 24.7; 32.5 27.5; 35.0 30.1; 37.5 32.4; 40.0 34.4; 42.5 36.1; 45.0 37.5; 47.5 38.6; 50.0 39.6; 52.5 40.2; 55.0 40.5; 57.5 40.4; 60.0 40.0; 62.5 39.4", "at_the_highest_stress_r2SCAN": {"space_group": "I4/mmm (139)", "stresses_xx_yy_zz_yz_xz_xy_GPa_tension_positive": [0.0, 0.0, 47.0, 0.0, 0.0, 0.0], "bonds_in_the_cell_with_their_lengths_unstrained_and_here_ang": ["2 Al–Al: 2.90 to 4.57", "8 Pt–Al: 2.51 to 2.88", "4 Al–Al: 2.90 to 2.49"], "structure": {"cell_ang": [[2.488, 2.488, 0.0], [0.0, 2.488, 4.568], [2.488, 0.0, 4.568]], "atoms_ang": ["Pt 0.000 0.000 0.000", "Al 1.244 1.244 2.284", "Al 3.733 3.733 6.852"]}}, "run_times": ["r²SCAN relaxation of the crystal, in VASP, 2 runs (3 atoms): 144 to 270 s each on 16 vCPUs (AMD EPYC).", "r²SCAN relaxations along the path, in VASP, 2 runs (3 atoms): 693 to 1,227 s each on 16 vCPUs (AMD EPYC).", "r²SCAN single point at the peak, and a trial of moments, in VASP (3 atoms): 204 s on 16 vCPUs (AMD EPYC).", "r²SCAN phonons and stiffness of the unstrained crystal, in VASP (24 atoms): 1,418 s on 32 vCPUs (AMD EPYC).", "r²SCAN phonons and stiffness of the strained crystal, in VASP, 6 runs (24 atoms): 1,115 to 2,274 s each on 32 vCPUs (AMD EPYC, Intel Xeon).", "PBEsol relaxation of the crystal, in VASP (3 atoms): 47 s on 16 vCPUs (AMD EPYC).", "PBEsol relaxations along the path, in VASP (3 atoms): 701 s on 16 vCPUs (Intel Xeon).", "RPBE relaxation of the crystal, in VASP (3 atoms): 50 s on 16 vCPUs (AMD EPYC).", "RPBE relaxations along the path, in VASP (3 atoms): 682 s on 16 vCPUs (AMD EPYC)."]}